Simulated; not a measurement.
{"formula": "CrPd2", "space_group": "Pnma", "property": "Bader charges", "method": {"name": "r²SCAN, with Bader's analysis of the density", "program": "our DFT code", "known_error": "In our tests on over 100 crystals, our DFT code's and VASP's mean charges of an element differed by 0.01 e in the median, and by about 0.3 e at most, in perchlorates, where our DFT code's match a calculation with all the electrons."}, "notes": ["A Bader charge is not an oxidation state: in a salt it's usually smaller, and in an alloy it also counts how the atoms share the space.", "Our own script averages the atoms' charges, and gives any maximum of the density on a bond between two like atoms of a non-metal or metalloid to those atoms.", "Electrons between the atoms, as in an electride, count as an atom's unless the density has a maximum there.", "The remaining notes are on the crystal's structure and ground state.", "r²SCAN can give a metal moments that are too large, or that the real one lacks, and can choose the wrong order.", "r²SCAN's large moments on Cr made several metals' volumes over 5% too large in our tests."], "caution": "The crystal's structure or ground state is in some doubt; see the notes after the results.", "values": {"mean_charges_e": {"Cr": 0.95, "Pd": -0.47}, "mean_basin_volumes_Å3": {"Cr": 10.9, "Pd": 16.7}}, "structure": {"cell": {"a": 5.467, "b": 3.963, "c": 8.175}, "sites": [["Cr", "4c", 0.1429, 0.25, 0.0915], ["Pd", "4c", 0.1014, 0.25, 0.7596], ["Pd", "4c", 0.1407, 0.25, 0.4223]], "relaxed_in": "r²SCAN", "starting_structure": "a guess, made by putting other elements into another crystal's structure, and relaxing or resizing it with learned potentials"}, "ground_state": {"method": "r²SCAN", "program": "our DFT code", "energy_above_hull_meV_per_atom": 0, "magnetic_order": "antiferromagnetic"}, "notes_on_the_results": {"notes": ["The remaining notes are on the crystal's structure and ground state.", "Learned potentials relaxed some other structures of this formula and put them higher, and DFT didn't calculate them, so one may still be lower.", "In its magnetic order, a distortion shifts atoms by up to 0.02 Å, which is averaged out in the structure that is given."]}, "run_times": {"this_property": ["Our DFT code, r²SCAN single point with Bader charges (24 atoms, 250 k-points, spin-polarised): 55 s on 16 vCPUs (AMD EPYC)."]}}